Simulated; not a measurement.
{"formula": "SrAgSi3", "space_group": "I4mm", "property": "orbital make-up of the electronic states", "method": {"name": "r²SCAN, with Löwdin's projections of the states", "program": "our DFT code", "known_error": "In our tests on 61 crystals, our DFT code and VASP agreed within 0.05 eV on a centre and 1 point on a share nine times in ten, but another choice of orbitals often changes a share by 10 to 60% of itself, and typically moves a centre by 0.1 eV, or by 0.3 for an early metal's d and 0.7 for a metal's p."}, "notes": ["Our DFT code projects the states on free atoms' orbitals, made orthogonal by Löwdin's method, and our own script averages over energy, so counts and shares are approximate.", "A shell's centre is the mean energy of the middle 80% of its filled states, over all its element's atoms, and its marks are the means around their 10% and 90% points. Its count includes its share of the bonds, so a formally empty shell has one too.", "Energies are from the Fermi level, and states are counted down to −12 eV, or −17 for Si 3p. A shell may have gaps between its marks, so its centre is a mean and needn't be a level. Weight in a distant band can pull a mark far out, and the centre too.", "Densities of states are of both spins, and are converged to about 5%, except beside narrow peaks and in dips. Those at the Fermi level are averaged over about 0.1 eV, so beside a steep edge they take in its tail.", "The rest of the states lies in shells that aren't named, such as most elements' outer s, or in no orbital, as between the atoms. Most metals' empty p shells aren't projected on, so their neighbours' counts and shares take in part of that weight.", "The empty d shell of Sr is projected on for the shares, and not for the counts.", "The d shell of Sr is wide enough to take in part of the neighbours' states, so its weight at the Fermi level can be too high."], "structure": {"cell": {"a": 4.402, "c": 10.191}, "sites": [["Sr", "2a", 0, 0, 0], ["Ag", "2a", 0, 0, 0.3735], ["Si", "2a", 0, 0, 0.6249], ["Si", "4b", 0, 0.5, 0.2433]], "relaxed_in": "r²SCAN", "starting_structure": "a guess, made by putting other elements into a known structure and scaling its cell"}, "values": {"filled_shells": {"Ag 4d": {"electrons_per_atom": 9.7, "centre_eV": -5.92, "lower_mark_eV": -6.9, "upper_mark_eV": -4.5}, "Si 3p": {"electrons_per_atom": 3.0, "centre_eV": -3.69, "lower_mark_eV": -8.3, "upper_mark_eV": -0.8}}, "states_at_the_fermi_level_per_eV_per_atom": 0.23, "mean_states_per_eV_per_atom_in_ranges_from_the_fermi_level": {"−1.5 to 0 eV": 0.34, "−0.3 to 0 eV": 0.29, "0 to 0.3 eV": 0.2, "0 to 1.5 eV": 0.25}, "shares_at_the_fermi_level_percent": {"Si 3p": 62, "Sr 4d": 12, "Ag 4d": 4, "the rest": 22}, "states_at_the_fermi_level_per_eV_per_atom_of_its_element": {"Sr 4d": 0.13, "Ag 4d": 0.047, "Si 3p": 0.23}}, "ground_state": {"method": "r²SCAN", "program": "our DFT code", "energy_above_hull_meV_per_atom": 137, "magnetic_order": "none"}, "notes_on_the_results": {"notes": ["Within 1.5 eV of the Fermi level the density of states, per eV and atom and averaged over about 0.1 eV, is highest (0.44) at the lower end of that range. Within 1.5 eV of the Fermi level it is lowest (0.18) at +0.45 eV."]}, "run_times": {"this_property": ["Our DFT code, r²SCAN single point with density of states, 2 runs (5 atoms, 9×9×9 k-mesh, 16×16×16 k-mesh for the density of states): 77 to 78 s each on 4 vCPUs (Intel Xeon).", "Of these, the runs added for the analysis of the shells (methods run: r²SCAN) used 5.1 vCPU-minutes.", "Of these, the runs added for the analysis of the Fermi level (methods run: r²SCAN) used 5.2 vCPU-minutes.", "A calculation may also rest on runs that weren't added for it."]}}